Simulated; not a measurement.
{"formula": "RbVPS5", "space_group": "C2/m", "property": "orbital make-up of the electronic states", "method": {"name": "r²SCAN+rVV10, with Löwdin's projections of the states", "program": "our DFT code", "known_error": "In our tests on 61 crystals, our DFT code and VASP agreed within 0.05 eV on a centre and 1 point on a share nine times in ten, but another choice of orbitals often changes a share by 10 to 60% of itself, and typically moves a centre by 0.1 eV, or by 0.3 for an early metal's d and 0.7 for a metal's p."}, "notes": ["Our DFT code projects the states on free atoms' orbitals, made orthogonal by Löwdin's method, and our own script averages over energy, so counts and shares are approximate.", "A shell's centre is the mean energy of the middle 80% of its filled states, over all its element's atoms, and its marks are the means around their 10% and 90% points. Its count includes its share of the bonds, so a formally empty shell has one too.", "Energies are from the valence-band top, and states are counted down to −17 eV. A shell may have gaps between its marks, so its centre is a mean and needn't be a level. Weight in a distant band can pull a mark far out, and the centre too.", "The shares of the highest filled and the lowest empty state are means over any states that are degenerate with them. Those within 0.3 eV can differ, since a flatter band nearby can outweigh that state.", "The rest of the states lies in shells that aren't named, such as most elements' outer s, or in no orbital, as between the atoms. Most metals' empty p shells aren't projected on, so their neighbours' counts and shares take in part of that weight.", "These states are calculated without spin–orbit coupling, which would split Rb 4p.", "The remaining notes are on the crystal's structure and ground state.", "r²SCAN+rVV10 can choose the wrong magnetic order, or give one to a crystal that really has none."], "caution": "The crystal's structure or ground state is in some doubt; see the notes after the results.", "values": {"filled_shells": {"Rb 4p": {"electrons_per_atom": 6.0, "centre_eV": -10.5, "lower_mark_eV": -10.6, "upper_mark_eV": -10.4}, "V 3d": {"electrons_per_atom": 3.7, "centre_eV": -2.67, "lower_mark_eV": -6.3, "upper_mark_eV": -0.6}, "P 3p": {"electrons_per_atom": 2.8, "centre_eV": null, "lower_mark_eV": null, "upper_mark_eV": -4.4}, "S 3p": {"electrons_per_atom": 4.6, "centre_eV": -3.03, "lower_mark_eV": -6.1, "upper_mark_eV": -1.2}}, "shares_within_0.3_eV_of_the_valence_band_top_percent": {"V 3d": 60, "S 3p": 38, "P 3p": 1, "the rest": 2}, "shares_within_0.3_eV_of_the_conduction_band_bottom_percent": {"V 3d": 76, "S 3p": 20, "P 3p": 1, "the rest": 3}, "shares_of_the_highest_filled_state_percent": {"V 3d": 54, "S 3p": 44, "the rest": 1}, "shares_of_the_lowest_empty_state_percent": {"V 3d": 80, "S 3p": 15, "P 3p": 1, "the rest": 3}, "other_spins_edge_below_the_valence_band_top_eV": 0.77, "other_spins_edge_above_the_conduction_band_bottom_eV": 0.72, "top_and_bottom_have_opposite_spins": false}, "structure": {"cell": {"a": 17.978, "b": 6.886, "c": 15.413, "beta": 124.31}, "sites": [["Rb", "4i", 0.1617, 0, 0.3574], ["Rb", "4i", 0.1949, 0, 0.8539], ["V", "4g", 0, 0.2895, 0], ["V", "4h", 0, 0.2131, 0.5], ["P", "4i", 0.171, 0, 0.0938], ["P", "4i", 0.4234, 0, 0.5986], ["S", "4i", 0.0543, 0, 0.9414], ["S", "4i", 0.1121, 0, 0.591], ["S", "4i", 0.2879, 0, 0.111], ["S", "4i", 0.3233, 0, 0.6163], ["S", "4i", 0.3897, 0, 0.445], ["S", "4i", 0.4769, 0, 0.0918], ["S", "8j", -0.0056, 0.2601, 0.3425], ["S", "8j", 0.1486, 0.2397, 0.156]], "relaxed_in": "r²SCAN+rVV10", "starting_structure": "a guess, made by putting other elements into another crystal's structure, and relaxing or resizing it with learned potentials"}, "ground_state": {"method": "r²SCAN+rVV10", "program": "our DFT code", "energy_above_hull_meV_per_atom": 0, "magnetic_order": "ferromagnetic", "kind_of_order_is_decided_in_this_method": false}, "notes_on_the_results": {"notes": ["Part of P 3p lies far down, among the s bands, which pull its lower mark down to −13.6 eV, and can pull its centre too, which comes out at −8.35 eV, so neither is given as a value.", "The highest energy at which Rb 4p holds most of the states is −10.41 eV, and the next band begins 1.55 eV above that.", "The remaining notes are on the crystal's structure and ground state.", "The magnetic order is undecided, since the lowest states are too close to rank with confidence.", "Calculated moments can open a gap as narrow as this crystal's in one that is really a metal, as r²SCAN's do in TaSe₂, though a real gap may also be wider."]}, "run_times": {"this_property": ["Our DFT code, r²SCAN+rVV10 single point with density of states (32 atoms, 5×5×5 k-mesh, 9×9×9 k-mesh for the density of states, spin-polarised): 11 min on 16 vCPUs (Intel Xeon)."]}}